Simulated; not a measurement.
{"formula": "Ti2Fe3Al", "space_group": "P6_3/mmc", "property": "orbital make-up of the electronic states", "method": {"name": "r²SCAN, with Löwdin's projections of the states", "program": "our DFT code", "known_error": "In our tests on 61 crystals, our DFT code and VASP agreed within 0.05 eV on a centre and 1 point on a share nine times in ten, but another choice of orbitals often changes a share by 10 to 60% of itself, and typically moves a centre by 0.1 eV, or by 0.3 for an early metal's d and 0.7 for a metal's p."}, "notes": ["Our DFT code projects the states on free atoms' orbitals, made orthogonal by Löwdin's method, and our own script averages over energy, so counts and shares are approximate.", "A shell's centre is the mean energy of the middle 80% of its filled states, over all its element's atoms, and its marks are the means around their 10% and 90% points. Its count includes its share of the bonds, so a formally empty shell has one too.", "Energies are from the Fermi level, and states are counted down to −12 eV, or −17 for Ti 3d and Al 3p. A shell may have gaps between its marks, so its centre is a mean and needn't be a level. Weight in a distant band can pull a mark far out, and the centre too.", "Densities of states are of both spins, and are converged to about 5%, except beside narrow peaks and in dips. Those at the Fermi level are averaged over about 0.1 eV, so beside a steep edge they take in its tail.", "The rest of the states lies in shells that aren't named, such as most elements' outer s, or in no orbital, as between the atoms. Most metals' empty p shells aren't projected on, so their neighbours' counts and shares take in part of that weight.", "The remaining notes are on the crystal's structure and ground state.", "r²SCAN can give a metal moments that are too large, or that the real one lacks, and can choose the wrong order."], "structure": {"cell": {"a": 4.842, "c": 7.991}, "sites": [["Ti", "4f", "1/3", "2/3", 0.0652], ["Fe", "6h", 0.8281, 0.6562, 0.25], ["Al", "2a", 0, 0, 0]], "relaxed_in": "r²SCAN", "starting_structure": "a guess, made by putting other elements into another crystal's structure, and relaxing or resizing it with learned potentials"}, "values": {"filled_shells": {"Ti 3d": {"electrons_per_atom": 2.9, "centre_eV": -1.71, "lower_mark_eV": -3.9, "upper_mark_eV": -0.4}, "Fe 3d": {"electrons_per_atom": 6.8, "centre_eV": -2.35, "lower_mark_eV": -4.0, "upper_mark_eV": -0.8}, "Al 3p": {"electrons_per_atom": 2.7, "centre_eV": -3.07, "lower_mark_eV": -5.4, "upper_mark_eV": -0.7}}, "states_at_the_fermi_level_per_eV_per_atom": 0.44, "mean_states_per_eV_per_atom_in_ranges_from_the_fermi_level": {"−1.5 to 0 eV": 1.11, "−0.3 to 0 eV": 0.59, "0 to 0.3 eV": 0.43, "0 to 1.5 eV": 0.97}, "shares_at_the_fermi_level_percent": {"Ti 3d": 39, "Fe 3d": 35, "Al 3p": 12, "the rest": 13}, "states_at_the_fermi_level_per_eV_per_atom_of_its_element": {"Ti 3d": 0.52, "Fe 3d": 0.32, "Al 3p": 0.33}}, "ground_state": {"method": "r²SCAN", "program": "our DFT code", "energy_above_hull_meV_per_atom": 0, "magnetic_order": "ferrimagnetic"}, "notes_on_the_results": {"notes": ["Within 1.5 eV of the Fermi level the density of states, per eV and atom and averaged over about 0.1 eV, is highest (1.97) at +1.20 eV. Within 1.5 eV of the Fermi level it is lowest (0.40) at +0.35 eV."]}, "run_times": {"this_property": ["Our DFT code, r²SCAN single point with density of states (12 atoms, 405 k-points, 2,304-point k-mesh for the density of states, spin-polarised): 22 s on 16 vCPUs (AMD EPYC)."]}}